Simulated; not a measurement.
{"formula": "Cm4Rh3Cu", "space_group": "Pmm2", "property": "Bader charges", "method": {"name": "r²SCAN, with Bader's analysis of the density", "program": "our DFT code", "known_error": "In our tests on over 100 crystals, our DFT code's and VASP's mean charges of an element differed by 0.01 e in the median, and by about 0.3 e at most, in perchlorates, where our DFT code's match a calculation with all the electrons."}, "notes": ["Sites are numbered by element in the order of the structure's list, and are given only where an element's atoms differ by 0.05 e or more.", "A Bader charge is not an oxidation state: in a salt it's usually smaller, and in an alloy it also counts how the atoms share the space.", "Our own script averages the atoms' charges, and gives any maximum of the density on a bond between two like atoms of a non-metal or metalloid to those atoms.", "Electrons between the atoms, as in an electride, count as an atom's unless the density has a maximum there.", "The values leave out spin–orbit coupling.", "The remaining notes are on the crystal's structure and ground state.", "Nearly all the compounds of Cm from which the hull is built are copies of like elements' compounds, so a missing competing phase is likelier than usual.", "r²SCAN can choose the wrong magnetic order in a metal."], "caution": "The crystal's structure or ground state is in some doubt; see the notes after the results.", "structure": {"cell": {"a": 3.878, "b": 4.199, "c": 10.71}, "sites": [["Cm", "1a", 0, 0, 0], ["Cm", "1b", 0, 0.5, 0.2835], ["Cm", "1c", 0.5, 0, 0.5012], ["Cm", "1d", 0.5, 0.5, 0.7742], ["Rh", "1a", 0, 0, 0.7355], ["Rh", "1b", 0, 0.5, 0.55], ["Rh", "1c", 0.5, 0, 0.2148], ["Cu", "1d", 0.5, 0.5, 0.0674]], "relaxed_in": "r²SCAN", "starting_structure": "a guess, made by putting other elements into another crystal's structure, with its cell estimated from like compounds, by learned potentials and a fit to DFT's volumes"}, "values": {"mean_charges_e": {"Cm": 1.18, "Rh": -1.3, "Cu": -0.82}, "charges_of_unlike_sites_e": {"Rh1": -1.27, "Rh2": -1.28, "Rh3": -1.36}, "mean_basin_volumes_Å3": {"Cm": 21.3, "Rh": 23.3, "Cu": 19.2}}, "ground_state": {"method": "r²SCAN", "program": "our DFT code", "energy_above_hull_meV_per_atom": 9, "magnetic_order": "antiferromagnetic"}, "notes_on_the_results": {"notes": ["The remaining notes are on the crystal's structure and ground state.", "One compound that might be among its lowest competing phases, Cm₃₁Rh₂₀ (structure by analogy, space group I4/mcm, with 102 atoms in its primitive cell), went uncalculated, so the energy above the hull may be too low.", "In its magnetic order, a distortion shifts atoms by up to 0.02 Å, which is averaged out in the structure that is given."]}, "run_times": {"this_property": ["Our DFT code, r²SCAN single point with Bader charges (16 atoms, 270 k-points, spin-polarised): 3.3 min on 16 vCPUs (Intel Xeon)."]}}